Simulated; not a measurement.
{"material": "Pa-3 CuS₂(100) on I4mm Pb₂ZrTiO₆(110) [perovskite (100)]", "family": "metals on semiconductors and insulators", "design": {"substrate": "Pb2ZrTiO6", "film": "CuS2", "fit": 1}, "method": "One abrupt interface between two stoichiometric slabs in vacuum, at 0 K, with the film strained to the substrate. Indices are on the axes of each space group's standard setting. Each crystal was relaxed beforehand in r²SCAN+rVV10 in VASP. The learned potential PET-MAD ranked its faces and endings, and with D3 chose the arrangement, and but for magnetic metals and some other magnets set the film's thinning and inner displacements and each slab's far face, which DFT holds as they are. r²SCAN+rVV10 in our DFT code (PAW, 480 eV, dipole correction) relaxed up to 6 Å on each side of the interface, and the same atoms of each slab alone, for up to three pairs of endings. The values are those of the pair with the highest work of separation less the cost of its two cuts, which is the potential's less what the bare slabs gain in DFT. Band edges are those of the unstrained bulk crystals in HSE06, plus any spin–orbit shift, lined up by the atoms' potentials in each slab's middle, and followed to the interface along any field there. The spin–orbit shifts of Pb₂ZrTiO₆ are HSE06's own, on that build. They're how far the whole zone's edges move, against the mean potential, when the coupling is turned on.", "check_against_measurements": {"summary": "The barriers were compared with published measurements on 249 pairs, whatever face was measured and with a pair's two barriers related by its measured gap, and were 0.45 eV off for electrons and 0.53 for holes (root mean square), with the largest misses on wide gaps. Their differences between two substrates under one metal beat predicting none, though for electrons only narrowly without the gaps of over 5 eV, but those between two metals on one substrate didn't: they were 0.44 eV off against 0.38, though 70% of those measured at 0.2 eV or more had the right sign. The works were compared with those of 62 pairs, mostly from liquid drops on ceramics or glass and then raised by 28% (the median by which the solid metals' calculated surface energies exceed their liquids' measured surface tensions), and were 0.76 J/m² too high on average, most of all on nitrides, SiC and diamond, and their differences were worse than predicting none (1.04 against 0.54 J/m²). The dipole is unchecked. Where two metals' barriers were calculated to differ by 0.65 eV or more, the measured difference was typically a third of that, so a ranking of metals is the calculation's, and may not hold in real contacts. The 25 electron barriers that were calculated at 0.6 eV or less, with 1.5 eV or more for holes, were 0.5 eV too low on average. About a fifth of the library was added after this comparison: most of its magnets, ordered alloys and semimetals, every crystal of over 24 atoms, and those with Pr, Nd or a noble gas. Eleven electron barriers with those metals, seven of them Cr's, were then 0.77 eV off, or 0.43 without Cr on BN, which was 2.2 eV too low. Three more were stopped unfinished.", "properties": {"electron barrier": {"bar": "missed, with an error in a change of substrate of 0.63 eV, against a bar of 0.40 and 1.31 for predicting no change", "least_change_taken_as_resolved": "0.65 eV"}, "hole barrier": {"bar": "missed, with an error in a change of substrate of 0.80 eV, against a bar of 0.40 and 1.71 for predicting no change", "least_change_taken_as_resolved": "0.8 eV"}}, "failed": {"a barrier's change between two metals on one substrate": "an error of 0.44 eV, against a bar of 0.40 and 0.38 for predicting no change", "work of separation": "an error in a change of 1.04 J/m², against a bar of 0.45 and 0.54 for predicting no change"}}, "known_limit": "Against measurements of liquid metals on crystals with a gap, this method's works of separation did worse than predicting no change. They are those of ideal, clean faces, and can be many times the measured ones, above all on diamond, SiC and nitrides. Our DFT code often warns that a k-mesh, which is shifted off Γ, lacks the crystal's symmetry. For 107 bulk crystals with that warning, the HSE06 gaps were within 0.1 eV of VASP's. Its effect on the slabs is untested.", "warnings": ["Pb₂ZrTiO₆ is a small ordered cell, which stands for a crystal whose mixed atoms are usually disordered. Its gap and band edges may differ from a random one's by a few tenths of an eV.", "Nothing tests how far the two crystals would react in time, or whether this interface could be grown. Other faces, endings or oxygen contents can give very different values."], "caution": "Some of these results are doubtful; see the notes after them.", "substrate": {"formula": "Pb2ZrTiO6", "space_group": "I4mm", "lattice_lengths_A": [5.683, 5.683, 8.287], "face": "(110)", "cells_in_the_ending": 1, "outer_planes_before_relaxing": "ZrTiO₄, Pb₂O₂ at 2.0 Å", "on_the_relaxed_bare_face": "each element's outermost atom lies at a depth of 0.0 Å for O, 0.1 Å for Zr, 0.2 Å for Ti and 1.7 Å for Pb", "hse06_gap_eV": 3.11, "r2scan_rvv10_gap_without_spin_orbit_coupling_eV": 2.58, "spin_orbit_coupling_included": true, "bare_ionisation_energy_eV": 5.81, "bare_electron_affinity_eV": 2.7}, "film": {"formula": "CuS2", "space_group": "Pa-3", "lattice_lengths_A": [5.761, 5.761, 5.761], "face": "(100)", "cells_in_the_ending": 1, "outer_planes_before_relaxing": "S₂, Cu₂ at 0.6 Å, S₂ at 1.2 Å, S₂ at 2.9 Å", "on_the_relaxed_bare_face": "each element's outermost atom lies at a depth of 0.0 Å for S and 0.8 Å for Cu", "note": "The lattice lengths are the unstrained crystal's, and the bare levels the strained film's.", "bare_work_function_eV": 5.3}, "fit": "1 cell of CuS₂(100) on 1 of Pb₂ZrTiO₆(110), with [001] along [1-11], in 33.3 Å² and 74 atoms; the film is strained by +1.7% and −1.4% in the plane and +0.2% along its normal", "values": {"electron_barrier_eV": 2.77, "hole_barrier_eV": 0.34, "work_of_separation_J_per_m2": 0.7, "shortest_distance_across_A": 2.73, "interface_dipole_eV": -0.17}, "standard_errors": {"electron_barrier_eV": 0.2, "hole_barrier_eV": 0.2, "interface_dipole_eV": 0.2}, "definitions": {"electron_barrier_eV": "The substrate's conduction edge less the Fermi level.", "hole_barrier_eV": "The Fermi level less the substrate's valence edge.", "work_of_separation_J_per_m2": "The energy to part the interface into two relaxed slabs, with the film still strained.", "shortest_distance_across_A": "The shortest distance between an atom of the substrate and one of the film.", "interface_dipole_eV": "How far joining raises the film's levels against the substrate's, from where a common vacuum level puts them.", "standard_errors": "Rough allowances for tied endings, a field in a slab, charge in r²SCAN's bands or a semimetal's gap on the k-mesh. They aren't statistical, and leave out the method's own error."}, "search": ["the learned potential PET-MAD, with D3's dispersion, relaxed 32 placings of 2 pairs of endings, and has a work of separation of 0.90 J/m² for this one", "Pb₂ZrTiO₆ ends, before relaxing and in one cell of its face, in ZrTiO₄, Pb₂O₂ at 2.0 Å", "CuS₂ ends, before relaxing and in one cell of its face, in S₂, Cu₂ at 0.6 Å, S₂ at 1.2 Å, S₂ at 2.9 Å", "Pb₂ZrTiO₆'s indices are on its ordered cell's axes, and its (110) is the (100) face of its parent perovskite"], "other_endings": ["in the same DFT with Pb₂ZrTiO₆ ending in Pb₂O₂, ZrTiO₄ at 2.1 Å, which ranks 0.34 J/m² behind: electron barrier 2.66 eV, hole barrier 0.46 eV, dipole +0.16 eV and work of separation 0.36 J/m², with a bare ionisation energy of 5.60 eV for Pb₂ZrTiO₆ and S–O nearest across (its joined cell's furthest atom, of O, moved 0.53 Å)"], "bonding": "shortest distance across 2.73 Å (S–Ti, the film's atom first); contacts within 1.17 times their covalent radii and 0.7 Å of both atoms' shortest: S–Ti 3.0 per nm² at 2.73 Å, S–Zr 3.0 per nm² at 2.78 Å", "structure": {"cell_A": [[5.772, 0.0, 0.0], [-0.177, 5.769, 0.0], [0.0, 0.0, 44.8]], "symbols": "O Pb Pb O Zr Ti O O O O O Pb Pb O Zr Ti O O O O O Pb Pb O Zr Ti O O O O O Pb Pb O Zr Ti O O O O O Pb Pb O Zr Ti O O O O S S Cu Cu S S S S Cu Cu S S S S Cu Cu S S S S Cu Cu S S", "substrate_atoms": 50, "positions_from_the_learned_potential_A": [[4.8, 1.56, 7.18], [4.1, 3.86, 7.28], [1.29, 1.42, 7.21], [1.71, 3.7, 7.31], [4.5, 1.13, 9.18], [1.47, 4.09, 9.14], [3.43, 2.86, 9.23], [-0.03, 5.16, 9.08], [2.82, 5.53, 9.1], [0.63, 2.26, 9.28], [1.75, 3.92, 11.15], [1.43, 1.33, 11.29], [4.19, 4.09, 11.24], [4.72, 1.11, 11.27], [1.51, 4.14, 13.23], [4.49, 1.24, 13.23], [0.11, 5.5, 13.23], [3.18, 2.52, 13.23], [0.28, 2.45, 13.23], [3.16, 5.42, 13.23], [4.69, 1.05, 15.18], [4.25, 4.28, 15.23], [1.45, 1.39, 15.23], [1.72, 3.93, 15.29], [4.48, 1.25, 17.24], [1.52, 4.12, 17.24], [3.08, 2.61, 17.24], [0.2, 5.4, 17.24], [3.07, 5.33, 17.24], [0.36, 2.53, 17.24], [1.72, 3.93, 19.19], [1.45, 1.39, 19.25], [4.25, 4.28, 19.25], [4.69, 1.05, 19.31], [1.52, 4.13, 21.26], [4.49, 1.27, 21.27], [0.14, 5.52, 21.29], [3.18, 2.51, 21.19], [0.26, 2.47, 21.15], [3.17, 5.43, 21.25], [4.69, 1.2, 23.23], [4.28, 4.26, 23.45], [1.44, 1.26, 23.41], [1.67, 3.88, 23.3], [4.45, 1.29, 25.25], [1.48, 4.09, 25.13], [3.12, 2.72, 25.28], [0.15, 5.39, 25.07], [2.95, 5.47, 25.07], [0.34, 2.59, 25.31], [4.77, 3.3, 37.62], [1.93, 1.64, 37.6], [4.16, 1.13, 36.82], [1.2, 3.79, 36.81], [3.49, 4.5, 36.56], [0.71, 0.42, 36.52], [0.53, 3.29, 34.63], [3.48, 1.62, 34.64], [1.21, 1.0, 34.13], [4.01, 3.94, 34.14], [1.71, 4.5, 33.51], [4.71, 0.44, 33.52], [4.61, 3.33, 31.82], [1.8, 1.61, 31.82], [4.09, 1.05, 31.2], [1.12, 3.88, 31.18], [3.4, 4.51, 30.69], [0.62, 0.4, 30.71], [0.6, 3.28, 28.83], [3.54, 1.63, 28.81], [1.28, 0.94, 28.51], [4.04, 3.96, 28.48], [1.82, 4.53, 27.76], [4.86, 0.4, 27.79]], "relaxed_positions_A": [[4.8, 1.56, 7.18], [4.1, 3.86, 7.28], [1.29, 1.42, 7.21], [1.71, 3.7, 7.31], [4.5, 1.13, 9.18], [1.47, 4.09, 9.14], [3.43, 2.86, 9.23], [-0.03, 5.16, 9.08], [2.82, 5.53, 9.1], [0.63, 2.26, 9.28], [1.75, 3.92, 11.15], [1.43, 1.33, 11.29], [4.19, 4.09, 11.24], [4.72, 1.11, 11.27], [1.51, 4.14, 13.23], [4.49, 1.24, 13.23], [0.11, 5.5, 13.23], [3.18, 2.52, 13.23], [0.28, 2.45, 13.23], [3.16, 5.42, 13.23], [4.69, 1.05, 15.18], [4.25, 4.28, 15.23], [1.45, 1.39, 15.23], [1.72, 3.93, 15.29], [4.48, 1.25, 17.24], [1.52, 4.12, 17.24], [3.08, 2.61, 17.24], [0.2, 5.4, 17.24], [3.07, 5.33, 17.24], [0.36, 2.53, 17.24], [1.72, 3.93, 19.19], [1.45, 1.39, 19.25], [4.25, 4.28, 19.25], [4.69, 1.05, 19.31], [1.52, 4.12, 21.24], [4.48, 1.27, 21.24], [0.14, 5.52, 21.35], [3.17, 2.51, 21.19], [0.25, 2.47, 21.17], [3.16, 5.43, 21.28], [4.68, 1.22, 23.24], [4.29, 4.28, 23.44], [1.41, 1.24, 23.35], [1.67, 3.85, 23.31], [4.44, 1.31, 25.23], [1.48, 4.08, 25.12], [3.11, 2.74, 25.37], [0.15, 5.38, 25.09], [2.94, 5.48, 25.12], [0.34, 2.58, 25.36], [4.77, 3.3, 37.61], [1.93, 1.65, 37.59], [4.16, 1.13, 36.81], [1.2, 3.8, 36.8], [3.49, 4.5, 36.55], [0.71, 0.43, 36.51], [0.53, 3.3, 34.62], [3.48, 1.62, 34.63], [1.21, 1.0, 34.12], [4.0, 3.94, 34.13], [1.7, 4.5, 33.5], [4.7, 0.45, 33.51], [4.62, 3.34, 31.83], [1.8, 1.62, 31.84], [4.11, 1.04, 31.22], [1.14, 3.89, 31.21], [3.42, 4.5, 30.68], [0.65, 0.41, 30.7], [0.63, 3.3, 28.85], [3.58, 1.62, 28.86], [1.31, 0.97, 28.46], [4.08, 3.95, 28.44], [1.85, 4.55, 27.78], [4.88, 0.39, 27.81]], "largest_force_eV_per_A": 0.046}, "notes_on_the_results": {"warnings": ["The Fermi level has reached r²SCAN's own valence band, whose carriers hold it back, so the barriers are less sure. The edges are read just behind the relaxed atoms.", "The comparison with measurements had no search of the whole zone, and took every spin–orbit shift from r²SCAN, so it doesn't test how the edges of Pb₂ZrTiO₆ are found here."]}, "run_times": ["structure search with the learned potential PET-MAD and D3 (74 atoms): 264 s on 16 vCPUs (AMD EPYC).", "r²SCAN+rVV10 potentials and edges of a bulk crystal in our DFT code (10 atoms): 7 s on 16 vCPUs (AMD EPYC).", "HSE06 band edges of a bulk crystal in our DFT code (10 atoms): 39 s on 16 vCPUs (Intel Xeon).", "r²SCAN+rVV10 relaxation of a slab in our DFT code, 5 runs (24 to 74 atoms): 24 to 386 s each on 16 vCPUs (AMD EPYC).", "r²SCAN+rVV10 single point of a slab in our DFT code, 5 runs (24 to 74 atoms): 15 to 241 s each on 16 vCPUs (AMD EPYC).", "HSE06 band edges of Pb₂ZrTiO₆, at listed points and over the zone, in our DFT code (10 atoms): 21 s on 16 vCPUs (AMD EPYC).", "HSE06 band edges of Pb₂ZrTiO₆ over the zone, without and with spin–orbit coupling, each started from r²SCAN, in our DFT code (10 atoms): 351 s on 16 vCPUs (Intel Xeon)."]}